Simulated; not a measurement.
{"formula": "Fr2GeAs2", "space_group": "Ibam", "property": "orbital make-up of the electronic states", "method": {"name": "r²SCAN+rVV10, with Löwdin's projections of the states", "program": "our DFT code", "known_error": "In our tests on 61 crystals, our DFT code and VASP agreed within 0.05 eV on a centre and 1 point on a share nine times in ten, but another choice of orbitals often changes a share by 10 to 60% of itself, and typically moves a centre by 0.1 eV, or by 0.3 for an early metal's d and 0.7 for a metal's p."}, "notes": ["Our DFT code projects the states on free atoms' orbitals, made orthogonal by Löwdin's method, and our own script averages over energy, so counts and shares are approximate.", "A shell's centre is the mean energy of the middle 80% of its filled states, over all its element's atoms, and its marks are the means around their 10% and 90% points. Its count includes its share of the bonds, so a formally empty shell has one too.", "Energies are from the valence-band top, and states are counted down to −17 eV. A shell may have gaps between its marks, so its centre is a mean and needn't be a level. Weight in a distant band can pull a mark far out, and the centre too.", "The shares of the highest filled and the lowest empty state are means over any states that are degenerate with them. Those within 0.3 eV can differ, since a flatter band nearby can outweigh that state.", "The rest of the states lies in shells that aren't named, such as most elements' outer s, or in no orbital, as between the atoms. Most metals' empty p shells aren't projected on, so their neighbours' counts and shares take in part of that weight.", "The values leave out spin–orbit coupling.", "The remaining notes are on the crystal's structure and ground state.", "Nearly all the compounds of Fr from which the hull is built are copies of like elements' compounds, so a missing competing phase is likelier than usual."], "caution": "The crystal's structure or ground state is in some doubt; see the notes after the results.", "structure": {"cell": {"a": 7.68, "b": 14.795, "c": 6.63}, "sites": [["Fr", "8j", 0.1662, 0.3526, 0], ["Ge", "4a", 0, 0, 0.25], ["As", "8j", 0.1597, 0.0915, 0]], "relaxed_in": "r²SCAN+rVV10", "starting_structure": "a guess, made by putting other elements into another crystal's structure, with its cell estimated from like compounds, by learned potentials and a fit to DFT's volumes"}, "values": {"filled_shells": {"Ge 4s": {"electrons_per_atom": 1.3, "centre_eV": -9.05, "lower_mark_eV": -12.8, "upper_mark_eV": -6.0}, "Ge 4p": {"electrons_per_atom": 2.5, "centre_eV": null, "lower_mark_eV": null, "upper_mark_eV": -1.7}, "As 4s": {"electrons_per_atom": 1.7, "centre_eV": -9.93, "lower_mark_eV": -12.5, "upper_mark_eV": -5.3}, "As 4p": {"electrons_per_atom": 4.0, "centre_eV": -1.87, "lower_mark_eV": -5.8, "upper_mark_eV": -0.5}}, "shares_within_0.3_eV_of_the_valence_band_top_percent": {"As 4p": 95, "the rest": 5}, "shares_within_0.3_eV_of_the_conduction_band_bottom_percent": {"As 4p": 42, "Ge 4s": 22, "Ge 4p": 3, "As 4s": 1, "the rest": 32}, "shares_of_the_highest_filled_state_percent": {"As 4p": 97, "the rest": 3}, "shares_of_the_lowest_empty_state_percent": {"As 4p": 41, "Ge 4s": 21, "Ge 4p": 1, "the rest": 37}}, "ground_state": {"method": "r²SCAN+rVV10", "program": "our DFT code", "energy_above_hull_meV_per_atom": 0, "magnetic_order": "none"}, "notes_on_the_results": {"notes": ["Part of Ge 4p lies far down, among the s bands, which pull its lower mark down to −10.9 eV, and can pull its centre too, which comes out at −4.60 eV, so neither is given as a value.", "The remaining notes are on the crystal's structure and ground state.", "At its size, the gap in r²SCAN+rVV10 is typically 20 to 40% too narrow, by our tests, and can be under half the real one."]}, "run_times": {"this_property": ["Our DFT code, r²SCAN+rVV10 single point with density of states (10 atoms, 4×4×4 k-mesh, 9×9×9 k-mesh for the density of states): 76 s on 16 vCPUs (Intel Xeon)."]}}